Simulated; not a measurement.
{"series": "added HCl (1 for each (1×1) cell), on bare (10-10) faces of the class: nitride", "what_changes": "the material, and with it the slab's cell and thickness", "about": "These values are gathered from the members' own records, and the series may have further members that aren't given here. A pair of members is compared in the methods that have both. The methods disagree on it if two put it in opposite orders, each by more than any stated margin, and it's otherwise too close to tell if one is within that margin. Signs are counted likewise. A percentage is null where the mean size is within the margin. Agreement between methods doesn't show that they're right.", "quantities": [{"quantity": "the mean energy of HCl(g) → HCl(surface, split or whole), in eV", "methods_and_checks": ["r²SCAN+rVV10, on the lowest structures that a search on learned potentials and DFT's relaxations found. A mean or a change counts from the starting surface. RPBE, rev-vdW-DF2 and HSE06 are single points on the r²SCAN+rVV10 structures and lattice, and of those only rev-vdW-DF2 has dispersion. The cell keeps the untreated lattice, so a modified layer can be strained. Energies have no zero-point, thermal or spin–orbit terms, and none is a barrier. These values haven't been checked against measurements."], "members": [{"member": "bare AlN(10-10), at 6.5 per nm²", "note": "The added atoms lie on the surface, and break none of its back bonds. Still whole: 0 of the 6 HCl.", "r²SCAN+rVV10": -3.25, "RPBE": -2.52, "rev-vdW-DF2": -3.01, "HSE06": -2.98}, {"member": "bare GaN(10-10), at 6.1 per nm²", "note": "The added atoms lie on the surface, and break none of its back bonds. Still whole: 0 of the 6 HCl.", "r²SCAN+rVV10": -3.02, "RPBE": -2.26, "rev-vdW-DF2": -2.76, "HSE06": -2.77}], "agreement": {"margin": 0.03, "all methods": {"on_each_member's_sign": {"agree": 2, "disagree": 0}, "on_each_pair's_order": {"agree": 1, "disagree": 0}}, "RPBE against r²SCAN+rVV10": {"on_each_member's_sign": {"agree": 2, "disagree": 0}, "on_each_pair's_order": {"agree": 1, "disagree": 0}, "mean_difference": 0.745, "mean_absolute_difference_as_percent_of_the_mean_size": 23.8, "mean_absolute_difference_in_changes_between_members_as_percent_of_their_mean_size": 13.0}, "rev-vdW-DF2 against r²SCAN+rVV10": {"on_each_member's_sign": {"agree": 2, "disagree": 0}, "on_each_pair's_order": {"agree": 1, "disagree": 0}, "mean_difference": 0.25, "mean_absolute_difference_as_percent_of_the_mean_size": 8.0, "mean_absolute_difference_in_changes_between_members_as_percent_of_their_mean_size": 8.7}, "HSE06 against r²SCAN+rVV10": {"on_each_member's_sign": {"agree": 2, "disagree": 0}, "on_each_pair's_order": {"agree": 1, "disagree": 0}, "mean_difference": 0.26, "mean_absolute_difference_as_percent_of_the_mean_size": 8.3, "mean_absolute_difference_in_changes_between_members_as_percent_of_their_mean_size": 8.7}}}, {"quantity": "the rise of the vacuum level over the slab's inside, in eV", "methods_and_checks": ["r²SCAN+rVV10, on the lowest structures that a search on learned potentials and DFT's relaxations found. A mean or a change counts from the starting surface. RPBE, rev-vdW-DF2 and HSE06 are single points on the r²SCAN+rVV10 structures and lattice, and of those only rev-vdW-DF2 has dispersion. The cell keeps the untreated lattice, so a modified layer can be strained. Energies have no zero-point, thermal or spin–orbit terms, and none is a barrier. These values haven't been checked against measurements."], "members": [{"member": "bare AlN(10-10), at 6.5 per nm²", "r²SCAN+rVV10": 2.22, "RPBE": 2.19, "rev-vdW-DF2": 2.04, "HSE06": 2.36}, {"member": "bare GaN(10-10), at 6.1 per nm²", "r²SCAN+rVV10": 1.66, "RPBE": 1.69, "rev-vdW-DF2": 1.5, "HSE06": 1.84}], "agreement": {"margin": 0.03, "all methods": {"on_each_member's_sign": {"agree": 2, "disagree": 0}, "on_each_pair's_order": {"agree": 1, "disagree": 0}}, "RPBE against r²SCAN+rVV10": {"on_each_member's_sign": {"agree": 2, "disagree": 0}, "on_each_pair's_order": {"agree": 1, "disagree": 0}, "mean_difference": 0.0, "mean_absolute_difference_as_percent_of_the_mean_size": 1.5, "mean_absolute_difference_in_changes_between_members_as_percent_of_their_mean_size": 10.7}, "rev-vdW-DF2 against r²SCAN+rVV10": {"on_each_member's_sign": {"agree": 2, "disagree": 0}, "on_each_pair's_order": {"agree": 1, "disagree": 0}, "mean_difference": -0.17, "mean_absolute_difference_as_percent_of_the_mean_size": 8.8, "mean_absolute_difference_in_changes_between_members_as_percent_of_their_mean_size": 3.6}, "HSE06 against r²SCAN+rVV10": {"on_each_member's_sign": {"agree": 2, "disagree": 0}, "on_each_pair's_order": {"agree": 1, "disagree": 0}, "mean_difference": 0.16, "mean_absolute_difference_as_percent_of_the_mean_size": 8.2, "mean_absolute_difference_in_changes_between_members_as_percent_of_their_mean_size": 7.1}}}]}